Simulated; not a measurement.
{"formula": "Fr4Ag3F10", "space_group": "I4/mmm", "property": "relaxed structure and formation energy", "method": {"name": "r²SCAN", "program": "dft", "known_error": "On oxides and halides in our tests, it missed measured formation enthalpies by 0.07 eV per atom and volumes by 1% on average."}, "notes": ["A learned potential took the relaxation's first steps, and DFT finished it. No distortion of lower symmetry was looked for, except any that an order of spins or orbitals brings, so the crystal may be unstable against one.", "The values with spin–orbit coupling rest on a further run, with no atom moved and the spins started along c. All the others leave it out.", "The hull is built from a list of measured and predicted phases of these elements, in the same method. Most of those were relaxed by a learned potential and then loosely by DFT, which in a few left the potential's cell as it was.", "The states at the Fermi level are averaged over about 0.1 eV.", "A label such as Fr1 counts that element's sites, in the structure's order.", "The formation energy is relative to bcc Fr (a calculated form, as the solid has never been made), fcc Ag and F₂ molecules.", "Rough estimates, from structures that learned potentials relaxed, put some other structures of this formula higher, and DFT didn't calculate them.", "Nearly all the compounds of Fr from which the hull is built are copies of like elements' compounds, so a missing competing phase is likelier than usual.", "Francium has no stable isotope, so this crystal is radioactive.", "Without a U, r²SCAN can turn an insulating oxide or halide with moments into a metal.", "r²SCAN can give a metal moments that are too large, or that the real one lacks, and can choose the wrong order."], "caution": "Some of these results are doubtful; see the notes after them.", "values": {"formation_energy_eV_per_atom": -2.122, "energy_above_hull_meV_per_atom": 17, "band_gap_eV": 0.0, "states_at_fermi_level_per_eV_per_atom": 0.22, "unenhanced_sommerfeld_coefficient_mJ_per_K2_per_mol_of_atoms": 0.51, "density_g_per_cm3": 7.06, "volume_Å3_per_atom": 19.45, "magnetic_order": "ferromagnetic", "kind_of_order_is_decided_in_this_method": false, "net_moment_μB_per_formula_unit": 1.51, "formation_energy_with_spin_orbit_eV_per_atom": -2.125, "band_gap_with_spin_orbit_eV": 0.0, "states_at_fermi_level_with_spin_orbit_per_eV_per_atom": 0.22, "dimensions_of_bonding": 3, "is_polar": false, "nearest_neighbours_Å": {"Ag–F": 2.13, "Fr–F": 3.1}, "neighbours": {"Fr1": "9 F (4 at 3.10, 1 at 3.16 and 4 at 3.19 Å)", "Fr2": "12 F (4 at 3.15, 4 at 3.18 and 4 at 3.19 Å) [FrF₁₂ cuboctahedron]", "Ag1": "6 F (4 at 2.25 and 2 at 2.28 Å) [AgF₆ octahedron]", "Ag2": "6 F (2 at 2.13 and 4 at 2.25 Å) [AgF₆ octahedron]", "F1, F2 and F4": "2 Ag at 2.13 to 2.28 Å (178 to 180° apart) and 4 Fr at 3.10 to 3.19 Å", "F3": "1 Ag at 2.13 Å and 5 Fr (1 at 3.16 and 4 at 3.19 Å)"}, "shortest_distances_of_other_pairs_Å": {"Fr–Ag": 3.85}, "lowest_mixture_of_other_formulas": [{"formula": "Fr3Ag2F7", "space_group": "Ccce", "share_of_atoms": 0.706, "formation_energy_eV_per_atom": -2.179, "structure_is_by_analogy": true}, {"formula": "FrAgF3", "space_group": "I4/mcm", "share_of_atoms": 0.294, "formation_energy_eV_per_atom": -2.044, "structure_is_by_analogy": true}], "energy_above_that_mixture_meV_per_atom": 17}, "structure": {"cell": {"a": 4.507, "c": 32.547}, "sites": [["Fr", "4e", 0, 0, 0.298], ["Fr", "4e", 0, 0, 0.4325], ["Ag", "2a", 0, 0, 0], ["Ag", "4e", 0, 0, 0.1355], ["F", "4c", 0, 0.5, 0], ["F", "4e", 0, 0, 0.0699], ["F", "4e", 0, 0, 0.201], ["F", "8g", 0, 0.5, 0.1367]], "relaxed_in": "r²SCAN", "before_relaxation": {"source": "a guess, made by putting other elements into another crystal's structure, with its cell estimated from like compounds, by learned potentials and a fit to DFT's volumes", "space_group": "I4/mmm", "cell": {"a": 4.532, "c": 32.853}, "sites": [["Fr", "4e", 0, 0, 0.2979], ["Fr", "4e", 0, 0, 0.4323], ["Ag", "2a", 0, 0, 0], ["Ag", "4e", 0, 0, 0.1362], ["F", "4c", 0, 0.5, 0], ["F", "4e", 0, 0, 0.0681], ["F", "4e", 0, 0, 0.2048], ["F", "8g", 0, 0.5, 0.1361]]}}, "notes_on_the_results": {"notes": ["Through its 6 F, Ag1 shares corners with 6 Ag (Ag–F–Ag 180°). Through its 6 F, Ag2 shares corners with 5 Ag (Ag–F–Ag 178 to 180°). That count leaves out Fr.", "The relaxed crystal is itself among the listed phases, one built by analogy with a form of Cs₄Ag₃F₁₀.", "The magnetic order is undecided, since the lowest states are too close to rank with confidence.", "Its electrons could fill whole bands, but these overlap the next by at least 1.68 eV."]}, "run_times": {"relaxation_and_ground_state": ["The learned potential PET-MAD, first guess at the structure, which DFT may not use (17 atoms): 17 s on 4 vCPUs (AMD EPYC).", "r²SCAN single point, 7 runs (17 atoms): from 34 s (81 k-points, light settings) to 8.3 min (81 k-points, spin-polarised, light settings) on 4 vCPUs (Intel Xeon), summing to 14 min.", "r²SCAN single point, 10 runs (spin-polarised): from 32 s (17 atoms, 200 k-points, light settings) to 2.6 min (34 atoms, 128 k-points) on 16 vCPUs (Intel Xeon), summing to 14 min.", "r²SCAN relaxation (17 atoms, 144 k-points, spin-polarised, 9 steps): 5.1 min on 16 vCPUs (Intel Xeon).", "r²SCAN single point with band energies (17 atoms, 256 k-points, bands at 91 k-points, spin-polarised): 74 s on 16 vCPUs (Intel Xeon).", "r²SCAN single point with density of states (17 atoms, 81 k-points, 648-point k-mesh for the density of states, spin-polarised): 39 s on 16 vCPUs (Intel Xeon).", "r²SCAN+SOC single point with density of states (17 atoms, 81 k-points, 648-point k-mesh for the density of states): 9.1 min on 16 vCPUs (Intel Xeon).", "Together these used 8.9 vCPU-hours."]}}